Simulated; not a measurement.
{"material": "Fm-3m Ir(100) on Pnma CaMnO₃(010)", "family": "metals on semiconductors and insulators", "design": {"substrate": "CaMnO3", "film": "Ir", "fit": 1}, "method": "One abrupt interface between two stoichiometric slabs in vacuum, at 0 K, with the film strained to the substrate. Indices are on the axes of each space group's standard setting. Each crystal was relaxed beforehand in r²SCAN+rVV10 in VASP. The learned potential PET-MAD ranked its faces and endings, and with D3 chose the arrangement, and but for magnetic metals and some other magnets set the film's thinning and inner displacements and each slab's far face, which DFT holds as they are. r²SCAN+rVV10 in our DFT code (PAW, 480 eV, dipole correction) relaxed up to 6 Å on each side of the interface, and the same atoms of each slab alone, for up to three pairs of endings. The values are those of the pair with the highest work of separation less the cost of its two cuts, which is the potential's less what the bare slabs gain in DFT. Band edges are those of the unstrained bulk crystals in HSE06, plus any spin–orbit shift from r²SCAN in VASP, lined up by the atoms' potentials in each slab's middle, and followed to the interface along any field there.", "check_against_measurements": {"summary": "The barriers were compared with published measurements on 249 pairs, whatever face was measured and with a pair's two barriers related by its measured gap, and were 0.45 eV off for electrons and 0.53 for holes (root mean square), with the largest misses on wide gaps. Their differences between two substrates under one metal beat predicting none, though for electrons only narrowly without the gaps of over 5 eV, but those between two metals on one substrate didn't: they were 0.44 eV off against 0.38, though 70% of those measured at 0.2 eV or more had the right sign. The works were compared with those of 62 pairs, mostly from liquid drops on ceramics or glass and then raised by 28% (the median by which the solid metals' calculated surface energies exceed their liquids' measured surface tensions), and were 0.76 J/m² too high on average, most of all on nitrides, SiC and diamond, and their differences were worse than predicting none (1.04 against 0.54 J/m²). The dipole is unchecked. Where two metals' barriers were calculated to differ by 0.65 eV or more, the measured difference was typically a third of that, so a ranking of metals is the calculation's, and may not hold in real contacts. The 25 electron barriers that were calculated at 0.6 eV or less, with 1.5 eV or more for holes, were 0.5 eV too low on average. About a fifth of the library was added after this comparison: most of its magnets, ordered alloys and semimetals, every crystal of over 24 atoms, and those with Pr, Nd or a noble gas. Eleven electron barriers with those metals, seven of them Cr's, were then 0.77 eV off, or 0.43 without Cr on BN, which was 2.2 eV too low. Three more were stopped unfinished.", "properties": {"electron barrier": {"bar": "missed, with an error in a change of substrate of 0.63 eV, against a bar of 0.40 and 1.31 for predicting no change", "least_change_taken_as_resolved": "0.65 eV"}, "hole barrier": {"bar": "missed, with an error in a change of substrate of 0.80 eV, against a bar of 0.40 and 1.71 for predicting no change", "least_change_taken_as_resolved": "0.8 eV"}}, "failed": {"a barrier's change between two metals on one substrate": "an error of 0.44 eV, against a bar of 0.40 and 0.38 for predicting no change", "work of separation": "an error in a change of 1.04 J/m², against a bar of 0.45 and 0.54 for predicting no change"}}, "known_limit": "Against measurements of liquid metals on crystals with a gap, this method's works of separation did worse than predicting no change. They are those of ideal, clean faces, and can be many times the measured ones, above all on diamond, SiC and nitrides.", "warnings": ["Real CaMnO₃ has another antiferromagnetic order than this one.", "HSE06 can miss a magnet's gap by over 1 eV. It makes those of iron(III)'s and chromium(III)'s oxides too wide, and those of manganese(II)'s compounds too narrow.", "Nothing tests how far the two crystals would react in time, or whether this interface could be grown. Other faces, endings or oxygen contents can give very different values."], "caution": "Some of these results are doubtful; see the notes after them.", "substrate": {"formula": "CaMnO3", "space_group": "Pnma", "lattice_lengths_A": [5.281, 7.41, 5.243], "face": "(010)", "cells_in_the_ending": 1, "outer_planes_before_relaxing": "Mn₂O₂, O₂ at 0.5 Å, Ca₂O₂ at 2.1 Å", "on_the_relaxed_bare_face": "each element's outermost atom lies at a depth of 0.0 Å for O, 0.3 Å for Mn and 2.0 Å for Ca", "space_group_note": "The group is that without the spins. The cell was relaxed in a magnetic order of lower symmetry.", "hse06_gap_eV": 1.91, "r2scan_rvv10_gap_without_spin_orbit_coupling_eV": 1.12, "spin_orbit_coupling_included": false, "bare_ionisation_energy_eV": 8.34, "bare_electron_affinity_eV": 6.43}, "film": {"formula": "Ir", "space_group": "Fm-3m", "lattice_lengths_A": [3.833, 3.833, 3.833], "face": "(100)", "cells_in_the_ending": 1, "outer_planes_before_relaxing": "Ir, Ir at 1.9 Å", "note": "The lattice lengths are the unstrained crystal's, and the bare levels the strained film's.", "bare_work_function_eV": 5.75}, "fit": "4 cells of Ir(100) on 1 of CaMnO₃(010), with [01-1] along [001], in 27.7 Å² and 88 atoms; the film is strained by −2.6% and −3.3% in the plane and +2.2% along its normal", "values": {"electron_barrier_eV": -0.05, "hole_barrier_eV": 1.96, "work_of_separation_J_per_m2": 2.84, "shortest_distance_across_A": 1.98, "interface_dipole_eV": -0.62}, "standard_errors": {"electron_barrier_eV": 0.05, "hole_barrier_eV": 0.05, "interface_dipole_eV": 0.05}, "definitions": {"electron_barrier_eV": "The substrate's conduction edge less the Fermi level.", "hole_barrier_eV": "The Fermi level less the substrate's valence edge.", "work_of_separation_J_per_m2": "The energy to part the interface into two relaxed slabs, with the film still strained.", "shortest_distance_across_A": "The shortest distance between an atom of the substrate and one of the film.", "interface_dipole_eV": "How far joining raises the film's levels against the substrate's, from where a common vacuum level puts them.", "standard_errors": "Rough allowances for tied endings, a field in a slab, charge in r²SCAN's bands or a semimetal's gap on the k-mesh. They aren't statistical, and leave out the method's own error."}, "search": ["the learned potential PET-MAD, with D3's dispersion, relaxed 32 placings of 2 pairs of endings, and has a work of separation of 2.30 J/m² for this one", "CaMnO₃ ends, before relaxing and in one cell of its face, in Mn₂O₂, O₂ at 0.5 Å, Ca₂O₂ at 2.1 Å", "the potential has no spin, and was given Ge in place of Mn"], "other_endings": ["in the same DFT with CaMnO₃ ending in Ca₂O₂, Mn₂O₂ at 1.7 Å, O₂ at 2.1 Å, which ranks 1.91 J/m² behind: electron barrier −0.29 eV, hole barrier 2.20 eV, dipole +3.01 eV and work of separation 1.49 J/m², with a bare ionisation energy of 4.94 eV for CaMnO₃ and Ir–O nearest across (its joined cell's furthest atom, of Ca, moved 0.27 Å; less sure, for charge in r²SCAN's own bands, a negative barrier and states deep in a bare slab's gap)"], "bonding": "shortest distance across 1.98 Å (Ir–O, the film's atom first); contacts within 1.17 times their covalent radii and 0.7 Å of both atoms' shortest: Ir–O 7.2 per nm² at 1.98 Å, Ir–Mn 7.2 per nm² at 2.63 Å", "magnetism": ["bulk CaMnO₃ is antiferromagnetic, with 2.7 µB on Mn, which came lowest from 4 collinear starts in VASP's r²SCAN before it was relaxed, by 2 meV for each magnetic atom; longer and non-collinear orders weren't tried, and the real crystal's may differ", "in our DFT code's spheres, which differ from VASP's, its magnetic atoms nearest the interface have 2.7 µB on Mn, against 2.4 µB on Mn at the bare face; inside the slab they have 2.4 µB on Mn", "CaMnO₃'s cells are counted as magnetic ones, and its slab's moments needn't cancel", "with spins started as in the bulk, the joined cell has 0.2 µB, and its parts 0.0"], "moments_of_the_structures_atoms_bohr_magnetons": [-0.0, -0.0, -0.04, -0.04, -0.05, -0.05, -2.44, -2.44, -0.03, -0.03, 0.0, 0.0, -0.0, -0.0, 0.04, 0.04, 2.44, 2.44, 0.04, 0.04, -0.0, -0.0, -0.0, -0.0, -0.05, -0.05, -2.44, -2.44, -0.04, -0.04, 0.0, 0.0, 0.0, 0.0, 0.05, 0.05, 2.44, 2.44, 0.04, 0.04, -0.0, -0.0, -0.0, -0.0, -0.05, -0.05, -2.42, -2.42, -0.05, -0.05, 0.0, 0.0, 0.02, 0.02, 0.06, 0.06, 2.67, 2.67, -0.03, -0.03, -0.0, 0.0, -0.0, -0.0, -0.0, -0.03, -0.09, -0.0, -0.0, -0.0, 0.0, 0.01, -0.02, -0.02, -0.0, -0.0, -0.0, 0.0, -0.0, -0.02, -0.09, -0.0, 0.0, -0.0, -0.0, 0.01, -0.03, -0.02], "structure": {"cell_A": [[5.243, 0.0, 0.0], [0.0, 5.281, 0.0], [0.0, 0.0, 48.0]], "symbols": "Ca Ca O O O O Mn Mn O O Ca Ca O O O O Mn Mn O O Ca Ca O O O O Mn Mn O O Ca Ca O O O O Mn Mn O O Ca Ca O O O O Mn Mn O O Ca Ca O O O O Mn Mn O O Ir Ir Ir Ir Ir Ir Ir Ir Ir Ir Ir Ir Ir Ir Ir Ir Ir Ir Ir Ir Ir Ir Ir Ir Ir Ir Ir Ir", "substrate_atoms": 60, "positions_from_the_learned_potential_A": [[2.57, 5.1, 6.85], [0.06, 2.46, 6.85], [2.39, 2.7, 6.69], [0.23, 0.06, 6.69], [3.72, 1.11, 8.35], [4.14, 3.76, 8.35], [2.63, 2.64, 8.54], [5.24, 5.28, 8.54], [1.52, 4.17, 8.8], [1.1, 1.53, 8.8], [2.59, 0.19, 10.43], [0.03, 2.83, 10.43], [2.96, 2.58, 10.43], [4.91, 5.22, 10.43], [1.1, 1.53, 12.02], [1.52, 4.17, 12.02], [0.0, 0.0, 12.29], [2.62, 2.64, 12.29], [4.14, 3.75, 12.55], [3.72, 1.11, 12.55], [2.66, 5.07, 14.14], [5.2, 2.43, 14.14], [2.27, 2.69, 14.14], [0.35, 0.05, 14.14], [3.72, 1.11, 15.73], [4.14, 3.75, 15.73], [2.62, 2.64, 15.99], [0.0, 0.0, 15.99], [1.52, 4.17, 16.25], [1.1, 1.53, 16.25], [2.58, 0.21, 17.84], [0.04, 2.85, 17.84], [2.97, 2.59, 17.84], [4.89, 5.23, 17.84], [1.1, 1.53, 19.43], [1.52, 4.17, 19.43], [0.0, 0.0, 19.7], [2.62, 2.64, 19.7], [4.14, 3.75, 19.96], [3.72, 1.11, 19.96], [2.66, 5.07, 21.55], [5.2, 2.43, 21.55], [2.27, 2.69, 21.55], [0.35, 0.05, 21.55], [3.75, 1.13, 23.14], [4.11, 3.77, 23.14], [2.62, 2.62, 23.41], [5.24, 5.26, 23.41], [1.49, 4.11, 23.66], [1.13, 1.48, 23.66], [2.59, 0.16, 25.24], [0.03, 2.8, 25.24], [3.01, 2.55, 25.29], [4.85, 5.19, 25.29], [1.16, 1.44, 26.69], [1.46, 4.08, 26.69], [0.09, 5.27, 27.12], [2.53, 2.63, 27.12], [4.18, 3.65, 27.44], [3.68, 1.01, 27.44], [1.31, 0.54, 41.31], [2.62, 4.5, 39.42], [1.31, 0.54, 37.46], [2.62, 4.51, 35.5], [1.32, 0.56, 33.55], [2.68, 4.5, 31.45], [0.96, 0.25, 29.51], [3.94, 0.54, 41.31], [0.0, 4.5, 39.42], [3.93, 0.54, 37.46], [5.24, 4.51, 35.5], [3.94, 0.53, 33.52], [0.04, 4.48, 31.68], [3.57, 0.92, 29.49], [1.31, 3.18, 41.31], [2.62, 1.86, 39.42], [1.31, 3.18, 37.46], [2.62, 1.87, 35.5], [1.3, 3.2, 33.55], [2.58, 1.84, 31.68], [1.66, 2.89, 29.51], [3.94, 3.18, 41.31], [0.0, 1.86, 39.42], [3.93, 3.18, 37.46], [5.24, 1.87, 35.5], [3.93, 3.17, 33.52], [5.18, 1.85, 31.45], [4.29, 3.56, 29.49]], "relaxed_positions_A": [[2.57, 5.1, 6.85], [0.06, 2.46, 6.85], [2.39, 2.7, 6.69], [0.23, 0.06, 6.69], [3.72, 1.11, 8.35], [4.14, 3.76, 8.35], [2.63, 2.64, 8.54], [5.24, 5.28, 8.54], [1.52, 4.17, 8.8], [1.1, 1.53, 8.8], [2.59, 0.19, 10.43], [0.03, 2.83, 10.43], [2.96, 2.58, 10.43], [4.91, 5.22, 10.43], [1.1, 1.53, 12.02], [1.52, 4.17, 12.02], [0.0, 0.0, 12.29], [2.62, 2.64, 12.29], [4.14, 3.75, 12.55], [3.72, 1.11, 12.55], [2.66, 5.07, 14.14], [5.2, 2.43, 14.14], [2.27, 2.69, 14.14], [0.35, 0.05, 14.14], [3.72, 1.11, 15.73], [4.14, 3.75, 15.73], [2.62, 2.64, 15.99], [0.0, 0.0, 15.99], [1.52, 4.17, 16.25], [1.1, 1.53, 16.25], [2.58, 0.21, 17.84], [0.04, 2.85, 17.84], [2.97, 2.59, 17.84], [4.89, 5.23, 17.84], [1.1, 1.53, 19.43], [1.52, 4.17, 19.43], [0.0, 0.0, 19.7], [2.62, 2.64, 19.7], [4.14, 3.75, 19.96], [3.72, 1.11, 19.96], [2.66, 5.07, 21.55], [5.2, 2.43, 21.55], [2.27, 2.69, 21.55], [0.35, 0.05, 21.55], [3.73, 1.1, 23.13], [4.14, 3.74, 23.13], [2.63, 2.63, 23.4], [5.23, 5.27, 23.4], [1.51, 4.14, 23.67], [1.11, 1.49, 23.67], [2.57, 0.18, 25.22], [0.05, 2.82, 25.22], [3.02, 2.55, 25.24], [4.84, 5.19, 25.24], [1.14, 1.45, 26.76], [1.48, 4.09, 26.76], [0.06, 5.28, 27.1], [2.56, 2.64, 27.1], [4.17, 3.68, 27.46], [3.69, 1.04, 27.46], [1.32, 0.53, 41.29], [2.62, 4.49, 39.41], [1.31, 0.54, 37.45], [2.62, 4.5, 35.48], [1.32, 0.54, 33.54], [2.69, 4.5, 31.42], [1.0, 0.31, 29.54], [3.94, 0.53, 41.29], [0.0, 4.49, 39.41], [3.93, 0.54, 37.45], [5.24, 4.5, 35.48], [3.94, 0.53, 33.49], [0.05, 4.49, 31.66], [3.6, 0.95, 29.43], [1.32, 3.17, 41.29], [2.62, 1.85, 39.41], [1.31, 3.18, 37.45], [2.62, 1.86, 35.48], [1.3, 3.18, 33.54], [2.57, 1.85, 31.66], [1.62, 2.95, 29.54], [3.94, 3.17, 41.29], [0.0, 1.85, 39.41], [3.93, 3.18, 37.45], [5.24, 1.86, 35.48], [3.93, 3.17, 33.49], [5.17, 1.86, 31.42], [4.27, 3.59, 29.43]], "largest_force_eV_per_A": 0.044}, "notes_on_the_results": {"warnings": ["Alone, the slab of CaMnO₃ has states deep in its gap, as a face that isn't fully reconstructed does. Its bare levels, the dipole and the work may therefore be far from a real surface's, and so may the line-up where the crystals hardly bond.", "A negative barrier's size isn't reliable, since the edges were corrected after the charge had settled, and the k-mesh misses the band's extremum. It means that there is little or no barrier, and that the other is about the gap."]}, "run_times": ["structure search with the learned potential PET-MAD and D3 (88 atoms): 141 s on 16 vCPUs (AMD EPYC).", "r²SCAN+rVV10 potentials and edges of a bulk crystal in our DFT code (20 atoms): 11 s on 16 vCPUs (AMD EPYC).", "HSE06 band edges of a bulk crystal in our DFT code (20 atoms): 27 s on 16 vCPUs (AMD EPYC).", "r²SCAN+rVV10 relaxation of a slab in our DFT code, 5 runs (28 to 88 atoms): 39 to 1,421 s each on 16 vCPUs (Intel Xeon).", "r²SCAN+rVV10 single point of a slab in our DFT code, 2 runs (88 atoms): 219 to 274 s each on 60 vCPUs (AMD EPYC, Intel Xeon).", "r²SCAN+rVV10 single point of a slab in our DFT code, 3 runs (28 to 60 atoms): 23 to 229 s each on 16 vCPUs (Intel Xeon)."]}